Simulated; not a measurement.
{"material": "Fm-3m RbCl(100) on P4₂/mmc PtS(100)", "family": "junctions of semiconductors and insulators", "design": {"substrate": "PtS", "film": "RbCl", "fit": 1}, "method": "One abrupt interface between two stoichiometric slabs in vacuum, at 0 K, with the film strained to the substrate. Indices are on the axes of each space group's standard setting. Each crystal was relaxed beforehand in r²SCAN+rVV10 in VASP. The learned potential PET-MAD ranked its faces and endings, and with D3 chose the arrangement, and but for magnetic metals and some other magnets set the film's thinning and inner displacements and each slab's far face, which DFT holds as they are. r²SCAN+rVV10 in our DFT code (PAW, 480 eV, dipole correction) relaxed up to 6 Å on each side of the interface, and the same atoms of each slab alone, for up to three pairs of endings. The values are those of the pair with the highest work of separation less the cost of its two cuts, which is the potential's less what the bare slabs gain in DFT. Band edges are those of the unstrained bulk crystals in HSE06, plus any spin–orbit shift from r²SCAN in VASP, lined up by the atoms' potentials in each slab's middle, and followed to the interface along any field there.", "check_against_measurements": {"summary": "The valence offsets were compared with published measurements on 103 pairs, whatever face was measured, and the conduction offsets on 40, many of them derived from measured gaps. They were 0.91 and 0.93 eV off (root mean square). Half of the valence offsets were within 0.38 eV, but 19 missed by over 1 eV, and the worst by 3.9 eV. Sorted afterwards, those with a face that is said to be made neutral by a partly filled plane, or with a warning of a field, did no better than predicting no change, and those with a gap of over 6 eV were about 1.2 eV off. The work and the dipole are unchecked. About a fifth of the library was added after this comparison: most of its magnets, ordered alloys and semimetals, every crystal of over 24 atoms, and those with Pr, Nd or a noble gas.", "properties": {"valence offset": {"bar": "missed, with a mean error in a change of 0.92 eV, against a bar of 0.35 and 1.76 for predicting no change", "least_change_taken_as_resolved": "0.95 eV"}, "conduction offset": {"bar": "missed, with a mean error in a change of 0.70 eV, against a bar of 0.35 and 1.42 for predicting no change", "least_change_taken_as_resolved": "0.95 eV"}}}, "known_limit": "Our DFT code often warns that a k-mesh, which is shifted off Γ, lacks the crystal's symmetry. For 107 bulk crystals with that warning, the HSE06 gaps were within 0.1 eV of VASP's. Its effect on the slabs is untested.", "warnings": ["Nothing tests how far the two crystals would react in time, or whether this interface could be grown. Other faces, endings or oxygen contents can give very different values."], "caution": "Some of these results are doubtful; see the notes after them.", "substrate": {"formula": "PtS", "space_group": "P4_2/mmc", "lattice_lengths_A": [3.476, 3.476, 6.121], "face": "(100)", "cells_in_the_ending": 2, "outer_planes_before_relaxing": "Pt, Pt₂S₄ at 1.7 Å", "on_the_relaxed_bare_face": "each element's outermost atom lies at a depth of 0.0 Å for Pt and 1.4 Å for S", "hse06_gap_eV": 1.57, "r2scan_rvv10_gap_without_spin_orbit_coupling_eV": 0.8, "spin_orbit_coupling_included": true, "bare_ionisation_energy_eV": 5.66, "bare_electron_affinity_eV": 4.09}, "film": {"formula": "RbCl", "space_group": "Fm-3m", "lattice_lengths_A": [6.553, 6.553, 6.553], "face": "(100)", "cells_in_the_ending": 1, "outer_planes_before_relaxing": "RbCl, RbCl at 3.3 Å", "on_the_relaxed_bare_face": "each element's outermost atom lies at a depth of 0.0 Å for Cl and 0.0 Å for Rb", "note": "The lattice lengths are the unstrained crystal's, and the bare levels the strained film's.", "hse06_gap_eV": 6.29, "r2scan_rvv10_gap_without_spin_orbit_coupling_eV": 5.52, "spin_orbit_coupling_included": true, "bare_ionisation_energy_eV": 6.94, "bare_electron_affinity_eV": 0.65}, "fit": "6 cells of RbCl(100) on 6 of PtS(100), with [03-1] along [010], in 127.7 Å² and 240 atoms; the film is strained by +2.6% and −3.4% in the plane and +0.4% along its normal", "values": {"valence_offset_eV": -2.93, "conduction_offset_eV": 1.79, "work_of_separation_J_per_m2": 0.59, "shortest_distance_across_A": 2.38, "interface_dipole_eV": -1.65, "alignment": "straddling (type I), with the lower conduction edge in PtS and the higher valence edge in PtS"}, "standard_errors": {}, "definitions": {"valence_offset_eV": "The film's valence edge less the substrate's.", "conduction_offset_eV": "The film's conduction edge less the substrate's.", "work_of_separation_J_per_m2": "The energy to part the interface into two relaxed slabs, with the film still strained.", "shortest_distance_across_A": "The shortest distance between an atom of the substrate and one of the film.", "interface_dipole_eV": "How far joining raises the film's levels against the substrate's, from where a common vacuum level puts them."}, "search": ["the learned potential PET-MAD, with D3's dispersion, relaxed 32 placings of 2 pairs of endings, and has a work of separation of 0.59 J/m² for this one", "PtS(100) is made neutral by a partly filled outer plane, and ends, before relaxing and in 2 cells of its face, in Pt, Pt₂S₄ at 1.7 Å", "RbCl ends, before relaxing and in one cell of its face, in RbCl, RbCl at 3.3 Å"], "other_endings": ["in the same DFT with PtS ending in PtS₂, Pt₂ at 1.7 Å, which ranks 0.42 J/m² behind: valence offset −0.85 eV, conduction offset +3.88 eV, dipole −0.18 eV and work of separation 0.16 J/m², with a bare ionisation energy of 6.27 eV for PtS and Cl–S nearest across (its joined cell's furthest atom, of Pt, moved 0.30 Å)"], "bonding": "shortest distance across 2.38 Å (Cl–Pt, the film's atom first); contacts within 1.17 times their covalent radii and 0.7 Å of both atoms' shortest: Cl–Pt 3.1 per nm² at 2.38–2.68 Å, Rb–Pt 3.9 per nm² at 3.12–3.94 Å, Rb–S 3.9 per nm² at 3.30–3.74 Å", "structure": {"cell_A": [[-10.429, 0.0, 0.0], [-3.476, -12.243, 0.0], [0.0, 0.0, 56.0]], "symbols": "Pt Pt S S Pt S S Pt Pt Pt S S Pt S S Pt Pt Pt S S Pt S S Pt Pt Pt S S Pt S S Pt Pt Pt S S Pt S S Pt Pt Pt S S Pt S S Pt Pt Pt S S Pt S S Pt Pt Pt S S Pt S S Pt Pt Pt S S Pt S S Pt Pt Pt S S Pt S S Pt Pt Pt S S Pt S S Pt Pt Pt S S Pt S S Pt Pt Pt S S Pt S S Pt Pt Pt S S Pt S S Pt Pt Pt S S Pt S S Pt Pt Pt S S Pt S S Pt Pt Pt S S Pt S S Pt Pt Pt S S Pt S S Pt Pt Pt S S Pt S S Pt Pt Pt S S Pt S S Pt Pt Pt S S Pt S S Pt Rb Cl Rb Cl Rb Cl Rb Cl Rb Cl Rb Cl Rb Cl Rb Cl Rb Cl Rb Cl Rb Cl Rb Cl Rb Cl Rb Cl Rb Cl Rb Cl Rb Cl Rb Cl Rb Cl Rb Cl Rb Cl Rb Cl Rb Cl Rb Cl Rb Cl Rb Cl Rb Cl Rb Cl Rb Cl Rb Cl Rb Cl Rb Cl Rb Cl Rb Cl Rb Cl Rb Cl", "substrate_atoms": 168, "positions_from_the_learned_potential_A": [[-10.49, -3.06, 6.86], [-8.7, -12.24, 8.43], [-10.43, -1.48, 8.42], [-10.44, -4.65, 8.42], [-8.7, -6.14, 8.42], [-10.44, -7.66, 8.26], [-10.44, -10.72, 8.27], [-10.43, -3.06, 10.09], [-10.43, -9.19, 9.99], [-8.69, -12.23, 11.79], [-10.43, -1.51, 11.81], [-10.43, -4.61, 11.81], [-8.69, -6.13, 11.79], [-10.43, -7.66, 11.76], [-10.43, -10.7, 11.76], [-10.43, -3.06, 13.51], [-10.43, -9.18, 13.51], [-5.21, 0.0, 15.25], [-10.43, -1.53, 15.25], [-10.43, -4.59, 15.25], [-8.69, -6.12, 15.25], [-10.43, -7.65, 15.25], [-10.43, -10.71, 15.25], [-10.43, -3.06, 16.98], [-10.43, -9.18, 16.98], [-5.21, 0.0, 18.72], [-10.43, -1.53, 18.72], [-10.43, -4.59, 18.72], [-8.69, -6.12, 18.72], [-10.43, -7.65, 18.72], [-10.43, -10.71, 18.72], [-10.43, -3.06, 20.46], [-10.43, -9.18, 20.46], [-5.21, 0.0, 22.2], [-10.43, -1.53, 22.2], [-10.43, -4.59, 22.2], [-8.69, -6.12, 22.2], [-10.43, -7.65, 22.2], [-10.43, -10.71, 22.2], [-10.43, -3.06, 23.94], [-10.43, -9.18, 23.94], [-5.2, -0.01, 25.68], [-10.42, -1.53, 25.68], [-10.43, -4.56, 25.7], [-8.69, -6.09, 25.67], [-10.43, -7.61, 25.6], [-10.42, -10.73, 25.63], [-10.43, -3.02, 27.45], [-10.44, -9.15, 27.3], [-8.68, -12.16, 28.98], [-10.41, -1.47, 29.16], [-10.43, -4.55, 29.17], [-8.69, -6.09, 28.93], [-10.44, -7.52, 28.9], [-10.44, -10.67, 29.04], [-10.2, -9.06, 30.61], [-7.01, -3.06, 6.86], [-5.22, -12.24, 8.43], [-6.96, -1.48, 8.42], [-6.96, -4.65, 8.42], [-5.22, -6.14, 8.42], [-6.96, -7.66, 8.26], [-6.96, -10.72, 8.27], [-6.95, -3.06, 10.09], [-6.96, -9.19, 9.99], [-5.21, -12.23, 11.79], [-6.95, -1.51, 11.81], [-6.95, -4.61, 11.81], [-5.21, -6.13, 11.79], [-6.95, -7.66, 11.76], [-6.95, -10.7, 11.76], [-6.95, -3.06, 13.51], [-6.95, -9.18, 13.51], [-1.74, 0.0, 15.25], [-6.95, -1.53, 15.25], [-6.95, -4.59, 15.25], [-5.21, -6.12, 15.25], [-6.95, -7.65, 15.25], [-6.95, -10.71, 15.25], [-6.95, -3.06, 16.98], [-6.95, -9.18, 16.98], [-1.74, 0.0, 18.72], [-6.95, -1.53, 18.72], [-6.95, -4.59, 18.72], [-5.21, -6.12, 18.72], [-6.95, -7.65, 18.72], [-6.95, -10.71, 18.72], [-6.95, -3.06, 20.46], [-6.95, -9.18, 20.46], [-1.74, 0.0, 22.2], [-6.95, -1.53, 22.2], [-6.95, -4.59, 22.2], [-5.21, -6.12, 22.2], [-6.95, -7.65, 22.2], [-6.95, -10.71, 22.2], [-6.95, -3.06, 23.94], [-6.95, -9.18, 23.94], [-1.73, -0.01, 25.66], [-6.94, -1.54, 25.69], [-6.94, -4.57, 25.7], [-5.22, -6.11, 25.65], [-6.95, -7.63, 25.64], [-6.94, -10.72, 25.65], [-6.91, -3.05, 27.47], [-6.93, -9.16, 27.36], [-5.18, -12.17, 29.08], [-6.93, -1.47, 29.16], [-6.93, -4.61, 29.19], [-5.23, -6.2, 29.18], [-7.03, -7.68, 29.13], [-6.92, -10.69, 29.04], [-7.43, -9.29, 30.73], [-3.53, -3.06, 6.86], [-12.17, -12.24, 8.43], [-3.48, -1.48, 8.42], [-3.48, -4.65, 8.42], [-1.74, -6.14, 8.42], [-3.48, -7.66, 8.26], [-3.48, -10.72, 8.27], [-3.48, -3.06, 10.09], [-3.48, -9.19, 9.99], [-12.17, -12.23, 11.79], [-3.47, -1.51, 11.81], [-3.48, -4.61, 11.81], [-12.17, -6.13, 11.79], [-3.47, -7.66, 11.76], [-3.48, -10.7, 11.76], [-3.48, -3.06, 13.51], [-3.48, -9.18, 13.51], [-8.69, 0.0, 15.25], [-3.48, -1.53, 15.25], [-3.48, -4.59, 15.25], [-1.74, -6.12, 15.25], [-3.48, -7.65, 15.25], [-3.48, -10.71, 15.25], [-3.48, -3.06, 16.98], [-3.48, -9.18, 16.98], [-8.69, 0.0, 18.72], [-3.48, -1.53, 18.72], [-3.48, -4.59, 18.72], [-1.74, -6.12, 18.72], [-3.48, -7.65, 18.72], [-3.48, -10.71, 18.72], [-3.48, -3.06, 20.46], [-3.48, -9.18, 20.46], [-8.69, 0.0, 22.2], [-3.48, -1.53, 22.2], [-3.48, -4.59, 22.2], [-1.74, -6.12, 22.2], [-3.48, -7.65, 22.2], [-3.48, -10.71, 22.2], [-3.48, -3.06, 23.94], [-3.48, -9.18, 23.94], [-8.68, -0.01, 25.67], [-3.46, -1.55, 25.7], [-3.49, -4.57, 25.7], [-1.74, -6.09, 25.66], [-3.48, -7.63, 25.63], [-3.47, -10.73, 25.64], [-3.5, -3.06, 27.47], [-3.49, -9.18, 27.35], [-12.16, -12.18, 29.02], [-3.46, -1.45, 29.13], [-3.53, -4.6, 29.21], [-1.76, -6.07, 28.95], [-3.42, -7.65, 29.06], [-3.44, -10.66, 29.12], [-2.76, -9.07, 30.69], [-7.58, -1.35, 49.14], [-10.19, -10.53, 49.14], [-10.18, -10.53, 45.87], [-7.58, -1.35, 45.89], [-7.58, -1.35, 42.58], [-10.19, -10.53, 42.58], [-10.19, -10.53, 39.3], [-7.58, -1.35, 39.3], [-7.63, -1.48, 36.08], [-10.14, -10.6, 36.07], [-10.05, -11.15, 32.93], [-7.63, -1.69, 32.97], [-1.21, -3.39, 49.14], [-0.34, -0.33, 49.14], [-0.33, -0.33, 45.87], [-1.2, -3.39, 45.89], [-1.21, -3.39, 42.58], [-0.34, -0.33, 42.58], [-0.34, -0.33, 39.3], [-1.21, -3.39, 39.3], [-1.24, -3.37, 35.99], [-0.35, -0.28, 35.92], [-0.16, -0.44, 32.37], [-1.32, -3.26, 32.85], [-5.26, -5.43, 49.14], [-4.4, -2.37, 49.14], [-4.38, -2.37, 45.87], [-5.26, -5.43, 45.89], [-5.27, -5.43, 42.58], [-4.4, -2.37, 42.58], [-4.4, -2.37, 39.3], [-5.27, -5.43, 39.3], [-5.33, -5.31, 36.01], [-4.41, -2.29, 36.0], [-4.51, -2.45, 32.07], [-5.44, -5.33, 32.87], [-9.32, -7.47, 49.14], [-8.45, -4.41, 49.14], [-8.44, -4.41, 45.87], [-9.32, -7.47, 45.89], [-9.32, -7.47, 42.58], [-8.45, -4.41, 42.58], [-8.45, -4.41, 39.3], [-9.32, -7.47, 39.3], [-9.33, -7.53, 35.93], [-8.55, -4.52, 36.02], [-8.6, -4.48, 32.21], [-8.87, -7.87, 32.35], [-2.95, -9.51, 49.14], [-2.08, -6.45, 49.14], [-2.07, -6.45, 45.87], [-2.94, -9.51, 45.89], [-2.95, -9.51, 42.58], [-2.08, -6.45, 42.58], [-2.08, -6.45, 39.3], [-2.95, -9.51, 39.3], [-2.86, -9.54, 36.14], [-2.1, -6.49, 35.83], [-2.33, -6.09, 32.39], [-12.79, -9.69, 32.98], [-7.0, -11.56, 49.14], [-6.13, -8.49, 49.14], [-6.12, -8.49, 45.87], [-7.0, -11.55, 45.89], [-7.0, -11.56, 42.58], [-6.13, -8.49, 42.58], [-6.13, -8.49, 39.3], [-7.0, -11.56, 39.3], [-6.94, -11.55, 35.97], [-6.08, -8.48, 36.05], [-5.33, -8.35, 32.97], [-7.0, -11.04, 32.42]], "relaxed_positions_A": [[-10.49, -3.06, 6.86], [-8.7, -12.24, 8.43], [-10.43, -1.48, 8.42], [-10.44, -4.65, 8.42], [-8.7, -6.14, 8.42], [-10.44, -7.66, 8.26], [-10.44, -10.72, 8.27], [-10.43, -3.06, 10.09], [-10.43, -9.19, 9.99], [-8.69, -12.23, 11.79], [-10.43, -1.51, 11.81], [-10.43, -4.61, 11.81], [-8.69, -6.13, 11.79], [-10.43, -7.66, 11.76], [-10.43, -10.7, 11.76], [-10.43, -3.06, 13.51], [-10.43, -9.18, 13.51], [-5.21, 0.0, 15.25], [-10.43, -1.53, 15.25], [-10.43, -4.59, 15.25], [-8.69, -6.12, 15.25], [-10.43, -7.65, 15.25], [-10.43, -10.71, 15.25], [-10.43, -3.06, 16.98], [-10.43, -9.18, 16.98], [-5.21, 0.0, 18.72], [-10.43, -1.53, 18.72], [-10.43, -4.59, 18.72], [-8.69, -6.12, 18.72], [-10.43, -7.65, 18.72], [-10.43, -10.71, 18.72], [-10.43, -3.06, 20.46], [-10.43, -9.18, 20.46], [-5.21, 0.0, 22.2], [-10.43, -1.53, 22.2], [-10.43, -4.59, 22.2], [-8.69, -6.12, 22.2], [-10.43, -7.65, 22.2], [-10.43, -10.71, 22.2], [-10.43, -3.06, 23.94], [-10.43, -9.18, 23.94], [-5.19, -0.01, 25.68], [-10.41, -1.55, 25.7], [-10.44, -4.56, 25.71], [-8.7, -6.1, 25.67], [-10.44, -7.62, 25.61], [-10.41, -10.74, 25.63], [-10.43, -3.05, 27.48], [-10.44, -9.17, 27.31], [-8.63, -12.18, 29.01], [-10.35, -1.5, 29.21], [-10.45, -4.61, 29.19], [-8.71, -6.16, 28.98], [-10.45, -7.6, 28.96], [-10.38, -10.67, 29.04], [-10.0, -9.09, 30.6], [-7.01, -3.06, 6.86], [-5.22, -12.24, 8.43], [-6.96, -1.48, 8.42], [-6.96, -4.65, 8.42], [-5.22, -6.14, 8.42], [-6.96, -7.66, 8.26], [-6.96, -10.72, 8.27], [-6.95, -3.06, 10.09], [-6.96, -9.19, 9.99], [-5.21, -12.23, 11.79], [-6.95, -1.51, 11.81], [-6.95, -4.61, 11.81], [-5.21, -6.13, 11.79], [-6.95, -7.66, 11.76], [-6.95, -10.7, 11.76], [-6.95, -3.06, 13.51], [-6.95, -9.18, 13.51], [-1.74, 0.0, 15.25], [-6.95, -1.53, 15.25], [-6.95, -4.59, 15.25], [-5.21, -6.12, 15.25], [-6.95, -7.65, 15.25], [-6.95, -10.71, 15.25], [-6.95, -3.06, 16.98], [-6.95, -9.18, 16.98], [-1.74, 0.0, 18.72], [-6.95, -1.53, 18.72], [-6.95, -4.59, 18.72], [-5.21, -6.12, 18.72], [-6.95, -7.65, 18.72], [-6.95, -10.71, 18.72], [-6.95, -3.06, 20.46], [-6.95, -9.18, 20.46], [-1.74, 0.0, 22.2], [-6.95, -1.53, 22.2], [-6.95, -4.59, 22.2], [-5.21, -6.12, 22.2], [-6.95, -7.65, 22.2], [-6.95, -10.71, 22.2], [-6.95, -3.06, 23.94], [-6.95, -9.18, 23.94], [-1.72, -0.02, 25.66], [-6.93, -1.55, 25.71], [-6.96, -4.57, 25.71], [-5.23, -6.11, 25.66], [-6.97, -7.64, 25.65], [-6.93, -10.73, 25.64], [-6.92, -3.06, 27.48], [-6.91, -9.19, 27.37], [-5.13, -12.19, 29.09], [-6.89, -1.48, 29.19], [-6.94, -4.65, 29.18], [-5.24, -6.22, 29.16], [-7.01, -7.72, 29.14], [-6.86, -10.72, 29.05], [-7.26, -9.34, 30.77], [-3.53, -3.06, 6.86], [-12.17, -12.24, 8.43], [-3.48, -1.48, 8.42], [-3.48, -4.65, 8.42], [-1.74, -6.14, 8.42], [-3.48, -7.66, 8.26], [-3.48, -10.72, 8.27], [-3.48, -3.06, 10.09], [-3.48, -9.19, 9.99], [-12.17, -12.23, 11.79], [-3.47, -1.51, 11.81], [-3.48, -4.61, 11.81], [-12.17, -6.13, 11.79], [-3.47, -7.66, 11.76], [-3.48, -10.7, 11.76], [-3.48, -3.06, 13.51], [-3.48, -9.18, 13.51], [-8.69, 0.0, 15.25], [-3.48, -1.53, 15.25], [-3.48, -4.59, 15.25], [-1.74, -6.12, 15.25], [-3.48, -7.65, 15.25], [-3.48, -10.71, 15.25], [-3.48, -3.06, 16.98], [-3.48, -9.18, 16.98], [-8.69, 0.0, 18.72], [-3.48, -1.53, 18.72], [-3.48, -4.59, 18.72], [-1.74, -6.12, 18.72], [-3.48, -7.65, 18.72], [-3.48, -10.71, 18.72], [-3.48, -3.06, 20.46], [-3.48, -9.18, 20.46], [-8.69, 0.0, 22.2], [-3.48, -1.53, 22.2], [-3.48, -4.59, 22.2], [-1.74, -6.12, 22.2], [-3.48, -7.65, 22.2], [-3.48, -10.71, 22.2], [-3.48, -3.06, 23.94], [-3.48, -9.18, 23.94], [-8.67, -0.02, 25.66], [-3.46, -1.55, 25.71], [-3.5, -4.58, 25.7], [-1.75, -6.1, 25.66], [-3.49, -7.63, 25.64], [-3.46, -10.74, 25.63], [-3.48, -3.07, 27.48], [-3.47, -9.19, 27.34], [-12.11, -12.18, 29.08], [-3.41, -1.48, 29.15], [-3.52, -4.65, 29.2], [-1.77, -6.17, 29.05], [-3.47, -7.71, 29.09], [-3.41, -10.69, 29.06], [-3.01, -9.21, 30.73], [-7.61, -1.36, 49.17], [-10.22, -10.54, 49.17], [-10.21, -10.53, 45.9], [-7.61, -1.35, 45.91], [-7.62, -1.35, 42.61], [-10.22, -10.54, 42.61], [-10.22, -10.54, 39.33], [-7.62, -1.35, 39.33], [-7.66, -1.47, 36.09], [-10.17, -10.59, 36.1], [-10.05, -11.08, 33.01], [-7.7, -1.59, 32.97], [-1.24, -3.4, 49.17], [-0.37, -0.33, 49.17], [-0.36, -0.33, 45.9], [-1.24, -3.39, 45.91], [-1.24, -3.4, 42.61], [-0.37, -0.33, 42.61], [-0.37, -0.33, 39.33], [-1.24, -3.4, 39.33], [-1.28, -3.37, 36.01], [-0.37, -0.28, 35.94], [-0.26, -0.41, 32.4], [-1.38, -3.25, 32.88], [-5.3, -5.44, 49.17], [-4.43, -2.37, 49.17], [-4.42, -2.37, 45.9], [-5.29, -5.43, 45.91], [-5.3, -5.44, 42.61], [-4.43, -2.38, 42.61], [-4.43, -2.38, 39.33], [-5.3, -5.44, 39.33], [-5.35, -5.3, 36.07], [-4.45, -2.28, 36.01], [-4.57, -2.41, 32.1], [-5.47, -5.29, 32.92], [-9.35, -7.48, 49.17], [-8.48, -4.41, 49.17], [-8.47, -4.41, 45.9], [-9.35, -7.47, 45.91], [-9.35, -7.48, 42.61], [-8.48, -4.42, 42.61], [-8.48, -4.42, 39.33], [-9.35, -7.48, 39.33], [-9.35, -7.51, 35.97], [-8.57, -4.5, 36.03], [-8.64, -4.43, 32.2], [-8.8, -7.86, 32.37], [-2.98, -9.52, 49.17], [-2.11, -6.45, 49.17], [-2.1, -6.45, 45.9], [-2.98, -9.51, 45.91], [-2.98, -9.52, 42.61], [-2.11, -6.46, 42.61], [-2.11, -6.46, 39.33], [-2.98, -9.52, 39.33], [-2.89, -9.54, 36.2], [-2.14, -6.49, 35.83], [-2.35, -6.08, 32.46], [-12.88, -9.61, 33.01], [-7.03, -11.56, 49.17], [-6.17, -8.5, 49.17], [-6.16, -8.49, 45.9], [-7.03, -11.55, 45.91], [-7.04, -11.56, 42.61], [-6.17, -8.5, 42.61], [-6.17, -8.5, 39.33], [-7.04, -11.56, 39.33], [-6.96, -11.55, 36.02], [-6.13, -8.48, 36.15], [-5.41, -8.31, 33.13], [-6.95, -11.08, 32.48]], "largest_force_eV_per_A": 0.067}, "notes_on_the_results": {"warnings": ["Alone, the slab of PtS has states deep in its gap, as a face that isn't fully reconstructed does. Its bare levels, the dipole and the work may therefore be far from a real surface's, and so may the line-up where the crystals hardly bond."]}, "run_times": ["structure search with the learned potential PET-MAD and D3 (240 atoms): 522 s on 16 vCPUs (AMD EPYC).", "r²SCAN+rVV10 potentials and edges of a bulk crystal in our DFT code, 2 runs (2 to 4 atoms): 4 to 8 s each on 16 vCPUs (AMD EPYC, Intel Xeon).", "HSE06 band edges of a bulk crystal in our DFT code, 2 runs (2 to 4 atoms): 5 to 8 s each on 16 vCPUs (AMD EPYC, Intel Xeon).", "r²SCAN+rVV10 relaxation of a slab in our DFT code, 5 runs (72 to 240 atoms): 33 to 1,887 s each on 16 vCPUs (AMD EPYC, Intel Xeon).", "r²SCAN+rVV10 single point of a slab in our DFT code, 5 runs (72 to 240 atoms): 28 to 469 s each on 16 vCPUs (AMD EPYC, Intel Xeon)."]}